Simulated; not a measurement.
{"formula": "Ba2Rh3IrGe4", "space_group": "P-4m2", "property": "Bader charges", "method": {"name": "r²SCAN, with Bader's analysis of the density", "program": "our DFT code", "known_error": "In our tests on over 100 crystals, our DFT code's and VASP's mean charges of an element differed by 0.01 e in the median, and by about 0.3 e at most, in perchlorates, where our DFT code's match a calculation with all the electrons."}, "notes": ["Sites are numbered by element in the order of the structure's list, and are given only where an element's atoms differ by 0.05 e or more.", "A Bader charge is not an oxidation state: in a salt it's usually smaller, and in an alloy it also counts how the atoms share the space.", "Our own script averages the atoms' charges, and gives any maximum of the density on a bond between two like atoms of a non-metal or metalloid to those atoms.", "Electrons between the atoms, as in an electride, count as an atom's unless the density has a maximum there.", "The values leave out spin–orbit coupling."], "values": {"mean_charges_e": {"Ba": 1.31, "Rh": -0.53, "Ir": -0.85, "Ge": -0.05}, "charges_of_unlike_sites_e": {"Rh1": -0.55, "Rh2": -0.56, "Rh3": -0.48, "Ge1": 0.0, "Ge2": -0.09}, "mean_basin_volumes_Å3": {"Ba": 26.1, "Rh": 19.7, "Ir": 22.4, "Ge": 20.0}}, "structure": {"cell": {"a": 4.188, "c": 12.175}, "sites": [["Ba", "2g", 0, 0.5, 0.2508], ["Rh", "1a", 0, 0, 0], ["Rh", "1b", 0.5, 0.5, 0], ["Rh", "1c", 0.5, 0.5, 0.5], ["Ir", "1d", 0, 0, 0.5], ["Ge", "2g", 0, 0.5, 0.603], ["Ge", "2g", 0, 0.5, 0.8985]], "relaxed_in": "r²SCAN", "starting_structure": "a guess, made by putting other elements into another crystal's structure, and relaxing or resizing it with learned potentials"}, "ground_state": {"method": "r²SCAN", "program": "our DFT code", "energy_above_hull_meV_per_atom": 0, "magnetic_order": "none"}, "run_times": {"this_property": ["Our DFT code, r²SCAN single point with Bader charges (10 atoms, 392 k-points): 57 s on 4 vCPUs (AMD EPYC)."]}}